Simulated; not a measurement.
{"property": "segregation of a dopant, solute or vacancy to a planar fault", "host": "GaP", "host_structure": "zinc-blende", "fault": "coherent twin boundary on (1 1 1)", "guest": "Be on a site of Ga, at a charge of −1", "series": ["Guests on sites of Ga at the coherent twin boundary on (1 1 1) in zinc-blende GaP"], "definition": "A segregation energy is that of the cell with the guest at a site, less that with it at the reference, 8.3 Å from the fault's middle. A negative one means that the fault binds the guest. The twin is a rotated one, which keeps the crystal's polarity. The cell has a uniform background of opposite charge, and no free carriers. The record is for this charge alone, which needn't be the stable one. The fault is polar: in r²SCAN an electron's potential energy steps by −0.003 eV across it, as the height rises towards the cation face. So a negative guest lies 0.003 eV higher anywhere below the fault, until free carriers screen the step. Its energies are shifted to count from the crystal on the other side, with the repeated cell's own field taken out. Every method takes r²SCAN's step, so they agree more than they otherwise would. ", "method": "r²SCAN in VASP 6.6.1, with plane waves and PAW, in a fixed periodic cell of 288 sites, in which the faults lie 19 Å apart and the guest 13.4 Å from its images. The learned potential PET-MAD, which knows no charge, relaxed 24 starts, with the guest or its neighbours pushed off each site. r²SCAN relaxed every atom, from each ideal site, shaken and without symmetry. It took the PAW files P, Ga and Be, and our own optimiser moved the atoms. Any Bader charges are critic2's, on VASP's grid, and any moments are within the PAW spheres. The plane waves had a cutoff of 350 eV, with Gaussian smearing of 0.01 eV, and energies are taken to zero width. The k-mesh was 2×2×1, shifted off Γ. Each final structure was run with and without spin, unless it had closed shells and a gap of over 0.4 eV, and the lower state kept. HSE06 and PBEsol repeated the main sites as single points on r²SCAN's structures, at 350 and 350 eV. The structures were scaled by 1.001 for PBEsol, which brings the pure host to that functional's own volume. HSE06 began from r²SCAN's spin, at the one k-point (¼, ¼, ¼) and with a coarser grid for the orbitals, and its energies add r²SCAN's change from those to its own mesh and grid. There is no spin–orbit coupling, and no vibration or temperature. Neighbours are listed out to 2.89 Å, or to 1.22 times the nearest one's distance if that is more. The clean fault's and the perfect crystal's values are from smaller cells, with their own meshes and cutoffs. VASP's warning BRMIX is harmless where it comes from starting a charged cell with neutral atoms' densities.", "known_errors": "No segregation energy has been checked against a measurement. Wider or longer cells moved ten guests' energies by 0.003 eV (3%) on average, and at most by 0.019. A search with about three times the starts, and harder shakes, changed one of 32 cases drawn at random by over 0.01 eV: an interstitial H, by 0.08. None of those guests had a lone pair. Any checks and tests that are quoted were made in another program, our DFT code, on like cells. On 33 cases in semiconductors, the two programs' segregation energies differed on average by 0.005 eV (2%) in r²SCAN and 0.004 (2%) in HSE06, and at most by 0.04 of 1.5 eV.", "segregation_energy_on_the_site_nearest_the_fault's_middle_eV": {"r2SCAN": 0.032, "HSE06": 0.029, "PBEsol": 0.035}, "agreement": "The methods agree on the sign. They span 0.006, or 19% of their mean size.", "lowest_site_near_the_fault": {"height_ang": 5.13, "segregation_energy_eV": {"r2SCAN": 0.001, "HSE06": 0.001, "PBEsol": 0.001}}, "sites": [{"height_ang": -1.19, "segregation_energy_eV": {"r2SCAN": 0.032, "HSE06": 0.029, "PBEsol": 0.035}, "r2SCAN": {"without_the_guest": {"stacking": "hexagonal", "neighbours_ang": "3 P at 2.369, 1 P at 2.378"}, "neighbours_ang": "3 P at 2.217, 1 P at 2.235", "move_off_the_site_ang": 0.01, "bader_charge_e": 1.6, "gap_on_a_mesh_that_misses_the_band_edges_eV": 1.79}}, {"height_ang": 1.98, "segregation_energy_eV": {"r2SCAN": 0.015, "HSE06": 0.013, "PBEsol": 0.013}, "r2SCAN": {"without_the_guest": {"stacking": "cubic", "neighbours_ang": "4 P at 2.368"}, "neighbours_ang": "4 P at 2.215", "move_off_the_site_ang": 0.01, "bader_charge_e": 1.6, "gap_on_a_mesh_that_misses_the_band_edges_eV": 1.79}}, {"height_ang": -4.35, "segregation_energy_eV": {"r2SCAN": 0.002}, "r2SCAN": {"without_the_guest": {"stacking": "cubic", "neighbours_ang": "4 P at 2.367"}, "neighbours_ang": "4 P at 2.215", "move_off_the_site_ang": 0.0, "bader_charge_e": 1.6, "gap_on_a_mesh_that_misses_the_band_edges_eV": 1.82}}, {"height_ang": 5.13, "segregation_energy_eV": {"r2SCAN": 0.001, "HSE06": 0.001, "PBEsol": 0.001}, "r2SCAN": {"without_the_guest": {"stacking": "cubic", "neighbours_ang": "4 P at 2.367"}, "neighbours_ang": "4 P at 2.215", "move_off_the_site_ang": 0.0, "bader_charge_e": 1.6, "gap_on_a_mesh_that_misses_the_band_edges_eV": 1.82}}, {"height_ang": -7.5, "segregation_energy_eV": {"r2SCAN": 0.003}, "r2SCAN": {"without_the_guest": {"stacking": "cubic", "neighbours_ang": "4 P at 2.367"}, "neighbours_ang": "4 P at 2.214", "move_off_the_site_ang": 0.01, "bader_charge_e": 1.6, "gap_on_a_mesh_that_misses_the_band_edges_eV": 1.85}}, {"height_ang": 8.29, "role": "the reference", "stands_at_eV": 0.0, "r2SCAN": {"without_the_guest": {"stacking": "cubic", "neighbours_ang": "4 P at 2.367"}, "neighbours_ang": "4 P at 2.215", "move_off_the_site_ang": 0.01, "bader_charge_e": 1.6, "gap_on_a_mesh_that_misses_the_band_edges_eV": 1.85}}], "clean_fault_r2SCAN": {"energy_mJ_per_m2": 20.4, "expansion_along_the_normal_ang": 0.013, "volume_for_each_site_ang3": 20.43}, "perfect_crystal_r2SCAN": {"space_group": "F-43m (216)", "unstrained_cell_to_which_the_indices_refer": {"a_ang": 5.466, "b_ang": 5.466, "c_ang": 5.466, "alpha": 90.0, "beta": 90.0, "gamma": 90.0}, "bulk_modulus_at_fixed_shape_and_sites_GPa": 91, "unstrained_gap_on_its_own_denser_mesh_eV": 1.9}, "structures_r2SCAN": {"about": "The atoms are those nearest the guest, in Å from it, with z along the fault's normal.", "cell_ang": [[11.596, -6.695, 0.0], [0.0, 13.39, 0.0], [0.0, 0.0, 37.899]], "at_a_height_of_-1.19_ang": ["Be 0.000 0.000 0.000", "P 1.810 1.045 -0.739", "P 0.000 -2.090 -0.739", "P -1.810 1.045 -0.739", "P 0.000 -0.001 2.235", "Ga 0.000 -2.217 -3.088", "Ga 1.921 1.109 -3.087", "Ga -1.921 1.109 -3.088", "Ga 1.920 3.289 -0.015", "Ga 3.808 0.018 -0.015", "Ga -1.888 -3.307 -0.015", "Ga 1.888 -3.307 -0.015", "Ga -1.920 3.289 -0.015", "Ga -3.808 0.018 -0.015", "Ga 1.886 1.089 3.132", "Ga -1.888 1.089 3.132", "Ga -0.001 -2.180 3.132"], "at_the_reference": ["Be 0.000 0.000 0.000", "P -0.001 0.000 2.214", "P 1.810 1.045 -0.732", "P 0.000 -2.090 -0.732", "P -1.810 1.045 -0.732", "Ga -0.001 -2.216 -3.082", "Ga 1.919 1.110 -3.083", "Ga 1.886 -1.089 3.112", "Ga 0.000 2.178 3.112", "Ga -1.921 1.110 -3.082", "Ga -1.887 -1.089 3.112", "Ga 3.808 0.020 -0.014", "Ga 1.922 3.288 -0.014", "Ga -1.887 -3.309 -0.014", "Ga 1.886 -3.309 -0.014", "Ga -3.809 0.020 -0.015", "Ga -1.923 3.288 -0.015"]}, "run_times": ["r²SCAN relaxation of the perfect crystal, in VASP (2 atoms): 101 s on 16 vCPUs (AMD EPYC).", "r²SCAN relaxation of a fault, with single points of it and of the perfect crystal, in VASP, 2 runs (24 to 44 atoms): 534 to 1,458 s each on 32 vCPUs (AMD EPYC).", "a search of a guest's sites and forms on the learned potential PET-MAD (288 atoms): 164 s on 16 vCPUs (AMD EPYC).", "r²SCAN runs of the wide cell without a guest, in VASP, 2 runs (288 atoms): 1,250 to 5,786 s each on 32 vCPUs (AMD EPYC).", "r²SCAN relaxation and single point of a guest at one site, in VASP, 6 runs (288 atoms): 3,734 to 8,172 s each on 32 vCPUs (AMD EPYC, Intel Xeon).", "HSE06 single points on r²SCAN's structures, in VASP, 4 runs (288 atoms): 5,373 to 6,718 s each on 32 vCPUs (AMD EPYC).", "PBEsol search for the perfect crystal's volume, in VASP (2 atoms): 11 s on 16 vCPUs (AMD EPYC).", "PBEsol single points on r²SCAN's structures, in VASP, 4 runs (288 atoms): 435 to 879 s each on 32 vCPUs (AMD EPYC)."]}